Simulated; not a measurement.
{"formula": "BaZnSe2", "space_group": "Pmc2_1", "property": "effective masses", "method": {"name": "r²SCAN+rVV10 without spin–orbit coupling or phonons, as the bare bands' conductivity masses, averaged over each edge's carriers at 300 K", "program": "The DFT code and BoltzTraP2 26.3.1", "known_error": "In our tests against HSE06 with spin–orbit coupling, r²SCAN's mean masses were 8% off for the electrons of 12 semiconductors and 13% off for the holes of nine, which were mostly too light."}, "notes": ["A carrier's mass is the harmonic mean over directions.", "The distance to the next band is the least at one k-point, among the states within 0.1 eV of the edge.", "The remaining notes are on the crystal's structure and ground state.", "The gap in r²SCAN+rVV10 is typically 20 to 30% too narrow, by our tests."], "structure": {"cell": {"a": 4.268, "b": 14.459, "c": 7.458}, "sites": [["Ba", "2a", 0, 0.0986, 0], ["Ba", "2a", 0, 0.3903, 0.2719], ["Zn", "2b", 0.5, 0.1814, 0.5204], ["Zn", "2b", 0.5, 0.3855, 0.7269], ["Se", "2a", 0, 0.2925, 0.7023], ["Se", "2b", 0.5, 0.0479, 0.6883], ["Se", "2b", 0.5, 0.2268, 0.2229], ["Se", "2b", 0.5, 0.4842, -0.0015]], "relaxed_in": "r²SCAN+rVV10", "starting_structure": "a guess, made by putting other elements into another crystal's structure, and relaxing or resizing it with learned potentials"}, "values": {"electron_mass_mₑ": 0.33, "electron_masses_by_direction_mₑ": {"along a": 0.17, "along c": 0.41, "along b": 1.1}, "electron_density_of_states_mass_mₑ": 0.36, "effective_density_of_conduction_states_at_300_K_per_cm3": 5.5e+18, "conduction_bottom_at": "Γ", "distance_to_the_next_conduction_band_eV": 0.67, "hole_mass_mₑ": 1.1, "hole_masses_by_direction_mₑ": {"along c": 0.48, "along a": 2.6, "along b": 3.5}, "hole_density_of_states_mass_mₑ": 1.5, "effective_density_of_valence_states_at_300_K_per_cm3": 4.5e+19, "valence_top_at": "Γ", "distance_to_the_next_valence_band_eV": 0.01}, "ground_state": {"method": "r²SCAN+rVV10", "program": "dft", "energy_above_hull_meV_per_atom": 94, "magnetic_order": "none"}, "run_times": {"this_property": ["r²SCAN+rVV10 single point with band energies, 6 runs (16 atoms, 24 k-points): from 16 s (bands at 32 k-points) to 63 s (bands at 320 k-points) on 16 vCPUs (AMD EPYC), summing to 4.3 min.", "BoltzTraP2, band interpolation and Boltzmann transport (16 atoms, 7 bands, 611 irreducible k-points): 10 s on 4 vCPUs (AMD EPYC).", "Together these used 70 vCPU-minutes."]}}